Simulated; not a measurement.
{"formula": "SrAl4Te7", "space_group": "Pmn2_1", "property": "band gap", "method": {"name": "HSE06, without phonons or spin–orbit coupling, but for the values that name the coupling", "program": "dft", "known_error": "In our tests on 150 semiconductors to which it gave 1 to 4 eV, HSE06 missed the measured gap by 0.3 eV on average, and was up to about 1 eV too narrow in ionic ones."}, "notes": ["The change that spin–orbit coupling makes to the gap is from HSE06 made self-consistent with it.", "HSE06's band edges weren't searched for again with the coupling, so its gap with that may really be narrower.", "In our tests on 16 gaps under 4 eV, HSE06 with the coupling was 0.2 eV narrower than measured on average, and it can be 1 eV narrower in an ionic crystal.", "Coordinates of k are in the reciprocal axes of the conventional cell."], "caution": "The crystal's structure or ground state is in some doubt; see the notes after the results.", "structure": {"cell": {"a": 16.875, "b": 7.064, "c": 6.846}, "sites": [["Sr", "2a", 0, 0.0955, 0], ["Al", "4b", 0.1214, 0.6552, 0.2555], ["Al", "4b", 0.2504, 0.831, 0.7674], ["Te", "2a", 0, 0.8342, 0.4036], ["Te", "4b", 0.1137, 0.701, 0.8781], ["Te", "4b", 0.1138, 0.3051, 0.3718], ["Te", "4b", 0.2432, 0.1911, 0.8773]], "relaxed_in": "r²SCAN+rVV10", "starting_structure": "a guess, made by putting other elements into a known structure and scaling its cell"}, "values": {"band_gap_eV": 2.42, "gap_type": "indirect", "valence_top_at": "zone-boundary point k = (0.5, 0, 0)", "conduction_bottom_at": "Γ", "least_direct_gap_eV": 2.45, "least_direct_gap_at": "Γ", "band_gap_with_spin_orbit_eV": 2.25, "gap_type_with_spin_orbit": "direct, or nearly so", "least_direct_gap_with_spin_orbit_eV": 2.25}, "ground_state": {"method": "r²SCAN+rVV10", "program": "dft", "energy_above_hull_meV_per_atom": 57, "band_gap_eV": 2.05, "band_gap_with_spin_orbit_eV": 1.91, "magnetic_order": "none"}, "notes_on_the_results": {"notes": ["At their nearest, the two edges' k-points lie 0.19 Å⁻¹ apart.", "The remaining notes are on the crystal's structure and ground state.", "The ground state's band edges weren't searched for again with spin–orbit coupling, so its gap with that may be too wide."]}, "run_times": {"this_property": ["HSE06 single point with band energies, 2 runs (24 atoms): 24 s (9 k-points, bands at 1 k-point) and 50 s (12 k-points, bands at 7 k-points) on 32 vCPUs (AMD EPYC).", "HSE06+SOC single point with band energies (24 atoms, 9 k-points, bands at 1 k-point): 98 s on 32 vCPUs (AMD EPYC).", "Together these used 92 vCPU-minutes."]}}